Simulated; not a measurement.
{"reaction": "WO2Cl2 + SiCl2 → WO2(SiCl3)Cl", "what": "Insertion in the gas: SiCl2 inserts into the W–Cl bond.", "about": "One reaction of two uncharged molecules in the gas. The first is a precursor for atomic layer or chemical vapour deposition, a fragment of one or the product of its earlier exchanges, and the other a co-reactant, etchant, by-product or radical that it may meet. Such reactions run where doses overlap, and are only analogues of those on a surface. The reaction was listed by rule, so the same pair may react faster in another way, and its molecules may never have been made. Each is taken as a monomer, though some, such as BH3 and many of Al's, dimerise. Formulas show which atoms are joined, and no multiple bonds.", "method": {"program": "PySCF 2.15.1, in Gaussian basis sets with density fitting. Elements beyond Kr have scalar-relativistic core potentials, and lighter ones no relativity.", "search": "The learned potential OrbMol-v2 searched each molecule's shapes, conformers and spins. It sought the path from random guesses with the bonds half made, and by drawing the free molecules together, and followed each saddle down on both sides. Isomers of one complex are taken to interconvert freely.", "structures": "The lowest few forms of each molecule and the lowest path's saddles were relaxed in ωB97X-D3(BJ), in def2-TZVP with def2-SVP on C and H. So were that path's intermediates, and the reactants' complex and the deepest one where the potential binds them by over 34 kJ/mol, in one whole spin. That functional also gave the harmonic vibrations (by finite differences), the dipoles, the Mayer bond orders and the Hirshfeld charges, whose free atoms are spherical, spin-restricted Hartree–Fock ones.", "energies": "Single points on those structures in def2-TZVPD, with no counterpoise correction. ωB97M-V is the main method, and each molecule has the spin that is lowest in it. Open shells are unrestricted, and so is a singlet saddle, pair's complex or molecule with a partly filled d shell, where ωB97X-D3(BJ) finds that lower. Those states were tested for stability only in that functional, from which the others start. The d⁰ molecules of Cr, Ru and Os were tested too, unless a doubt says otherwise, but are taken as open shells only where all four functionals prefer that by 8 kJ/mol or more, since exact exchange favours it. Other singlet molecules are restricted and untested. r²SCAN has no exact exchange, and usually puts barriers too low. Spin–orbit coupling is left out, but for the levels of free O, OH and halogen atoms, which are from separate first-order PBE0 runs in our DFT code.", "CCSD(T)": "On restricted Hartree–Fock orbitals with a frozen core, in def2-TZVPP, plus MP2's change on going to def2-QZVPP. It isn't extrapolated to a complete basis. Transition metals' outer s and p shells, and the d shells of Ga to Br and In to I, are correlated in these valence bases with no counterpoise correction, which overbinds their saddles and complexes (by up to 26 kJ/mol, or 39%, in a few tests in MP2).", "thermal_terms": "Ideal gases at 1 bar, of rigid rotors with unscaled harmonic vibrations, each in one conformer. The entropy of modes under about 100 cm⁻¹ is damped by Grimme's formula. All the methods share these terms.", "rates": "Transition-state theory from the free reactants over each saddle, with Eckart's tunnelling. That is in series with their meeting, as hard spheres 5 Å across, and with the products' parting, by detailed balance with such a meeting (or for a single product, with its falling apart at kT/h). They're forward rates, in the limit of high pressure, with any complex in a steady state. An error of 10 kJ/mol changes one eightfold at 300 °C. The shared entropies' error can be tenfold too, and isn't in the spread."}, "known_errors": ["Against measurements on small molecules, ωB97M-V missed three of our five marks. Its reaction enthalpies are off by 7 kJ/mol on average (8%) in 27 cases with no transition metal, which passed, and by 20 (24%) in 14 with one, which missed. Its 16 rates of abstraction are off threefold on average, which passed. Its 12 other rates are off twentyfold, and their changes between like cases by 106%, which missed. The worst are its only two of transition metals: Ti(NMe2)4 with NH3 is ten million times too slow, for no known reason, and Fe(CO)4 with H2, which changes spin, 20,000 times too fast. Its 20 activation energies are off by 7 kJ/mol (42%), which missed. In that order CCSD(T), which lacks that Ti case, is off by 6%, 16%, elevenfold, eightfold and 21%. Four more cases have no calculated rate. Nearly all the rates are of silanes and germanes, and none is of Mo, W, Ru, Rh or Ir, nor of an exchange between centres, a silylation, an addition to an oxo or a transfer of O.", "In 47 random cases with a rate, most of them small, a separate search from other random starts gave one over ten times higher in 1 (2%), by 300,000 times, and over ten times lower in 2.", "DFT refines only the potential's lowest saddle for a stage, unless that fails. "], "molecules": {"WO2Cl2": {"spin": "singlet", "reacting_bonds": ["W–Cl 2.25 Å, order 1.09"], "charges_e": ["W +0.78"], "dipole_D": 1.84, "symmetry_number": 2}, "SiCl2": {"spin": "singlet", "dipole_D": 0.89, "symmetry_number": 2}, "WO2(SiCl3)Cl": {"spin": "singlet", "reacting_bonds": ["W–Si 2.54 Å, order 0.86", "Si–Cl 2.03 Å, order 1.21"], "charges_e": ["W +0.67", "Si +0.24"], "dipole_D": 1.64, "symmetry_number": 1}}, "the_parted_bond_in_the_product": "W–Cl 3.70 Å, order 0.05", "reaction_enthalpy_at_298_K_kJ_mol": {"ωB97M-V": -104.0, "PW6B95-D3(BJ)": -108.2, "PBE0-D3(BJ)": -121.8, "r²SCAN-D4": -116.0, "CCSD(T)": -111.3, "range": "17.8 kJ/mol, 16% of their mean size", "signs": "agree"}, "of_which_zero_point_kJ_mol": 5.2, "reaction_entropy_at_298_K_J_mol_K": -164.0, "ωB97M-V_reaction_free_energy_at_1_bar_kJ_mol": {"100 °C": -41.7, "200 °C": -23.7, "300 °C": -5.7, "400 °C": 12.3}, "paths": [{"whole_spin": "singlet", "tries": 64, "path": "The lowest found. A lower one may exist.", "stages": [{"no_barrier": "On the potential the free reactants can fall together into the product with no barrier. ωB97X-D3(BJ) single points at 21 places on that approach, from +1 to -151 kJ/mol over those molecules in their lowest spins, show none over 4 kJ/mol, though one between two of them wouldn't show, and that functional and basis tend to bind more than ωB97M-V does."}]}], "rates": {"no_saddle": "The methods enter only by the reaction's free energy, so their agreement says nothing of the rate's error.", "°C": [100, 200, 300, 400], "log10_rate_constant_cm3_per_molecule_and_s": {"hard spheres": [-9.6, -9.5, -9.5, -9.5]}, "ωB97M-V_log10_chance_per_collision": [0.0, 0.0, 0.0, 0.0], "ωB97M-V_limited_at_300_°C_by": "the reactants' meeting, so this is only a ceiling, and the need to line up can make the real rate far lower"}, "doubts": ["A single product has to lose its energy in collisions, so at a reactor's low pressure the rate can be far lower, or the product may fall apart in another way."], "run_times": ["search over shapes, conformers and spins, with the learned potential OrbMol-v2, 3 runs (3 to 8 atoms): 10 to 19 s each on 4 vCPUs (AMD EPYC, Intel Xeon).", "ωB97X-D3(BJ) relaxations and vibrations, and single points in four functionals, in PySCF, 2 runs (5 to 8 atoms): 180 to 1,332 s each on 8 vCPUs (AMD EPYC, Intel Xeon).", "ωB97X-D3(BJ) relaxations and vibrations, and single points in four functionals, in PySCF (3 atoms): 74 s on 4 vCPUs (AMD EPYC).", "search for a reaction's path, with the learned potential OrbMol-v2 (8 atoms): 147 s on 16 vCPUs (AMD EPYC).", "ωB97X-D3(BJ) single points along a path, in PySCF (8 atoms): 393 s on 8 vCPUs (AMD EPYC).", "ωB97X-D3(BJ) relaxation of a complex, in PySCF (8 atoms): 606 s on 8 vCPUs (AMD EPYC).", "CCSD(T) in a triple-zeta basis, and MP2 in that and a quadruple-zeta one, in PySCF (5 atoms): 248 s on 8 vCPUs (AMD EPYC).", "CCSD(T) in a triple-zeta basis, and MP2 in that and a quadruple-zeta one, in PySCF (3 atoms): 32 s on 4 vCPUs (AMD EPYC).", "CCSD(T) in a triple-zeta basis, and MP2 in that and a quadruple-zeta one, in PySCF (8 atoms): 1,579 s on 16 vCPUs (Intel Xeon)."]}